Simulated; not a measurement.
{"property": "energy of slip along a plane", "host": "InSb", "host_structure": "zinc-blende", "slip": "slip by 1/6[1 1 -2] on (1 1 1), in the glide set", "series": ["The slip by 1/6[1 1 -2] on (1 1 1), in the glide set in zinc-blende crystals", "Slip in zinc-blende InSb"], "definition": "It's the generalised stacking-fault energy: the excess over the perfect crystal, for each unit of area, as the crystal above a plane slips on that below. Its highest value is the unstable fault energy, and isn't a dislocation's Peierls barrier. On the straight path the atoms and the cell relax only along the normal. No atom relaxes along the vector, and the plane keeps its smallest cell, so a lower route may exist.", "method": "r²SCAN, with plane waves and PAW, in a leaning periodic cell of 12 atoms with no vacuum, and one slip plane in its 23 Å. The learned potential PET-MAD mapped 99 shifts, up to 0.9 Å to either side of the straight path. It found no route over 4% lower, and r²SCAN's top fell by under 2% when it was shaken and freed sideways. The plane waves faded out smoothly about a cutoff of 360 eV, with Gaussian smearing of 0.05 eV, and energies are taken to zero width. It was relaxed on 6×6×1 k-points, and its energy is on 10×10×1. The DFT code's search for lower electronic states ran on each final structure, and included magnetic ones. HSE06, PBEsol and LDA repeated the highest points and the end as single points on r²SCAN's structures, at 300, 300 and 300 eV. The structures were scaled by 0.995 for PBEsol and 0.984 for LDA, which brings the pure host to that functional's own volume. HSE06 took the coarser mesh, and its energies add r²SCAN's change from that to the finer one. There is no spin–orbit coupling, and no vibration or temperature. Neighbours are listed out to 3.46 Å, or to 1.22 times the nearest one's distance if that is more.", "known_errors": "The energy of slip hasn't been checked against measurements. Cells half as long again moved six curves' tops by 0.3% on average. A search on a wider grid, with about four times the points, found no lower unbroken path for any of 20 curves drawn at random.", "doubts": ["Some of these results are doubtful; see the notes after them."], "geometry_r2SCAN": {"vector_in_the_printed_cells_ang": [2.318, 1.338, 0.0], "its_length_ang": 2.676, "gap_between_the_atomic_planes_ang": 0.946}, "straight_path": {"highest_energy_mJ_per_m2": {"r2SCAN": 912, "HSE06": 929, "PBEsol": 887, "LDA": 942}, "agreement": "The methods agree on the sign. They span 55, or 6% of their mean size.", "its_share_of_the_vector": 0.5, "steepest_slope_r2SCAN_GPa": 11.2, "curve_r2SCAN": {"share_of_the_vector": [0.1, 0.2, 0.3, 0.4, 0.5, 0.6, 0.7, 0.8, 0.9, 1.0], "energy_mJ_per_m2": [151, 441, 697, 857, 912, 867, 716, 466, 182, 35.1], "restoring_stress_GPa": [9.72, 10.93, 7.89, 3.9, 0.21, -3.57, -7.59, -10.66, -9.53, 0.0], "expansion_along_the_normal_ang": [0.04, 0.15, 0.25, 0.33, 0.34, 0.32, 0.25, 0.16, 0.08, 0.03], "gap_on_the_mesh_eV": [0.61, 0.22, 0.05, 0.01, 0.0, 0.0, 0.11, 0.23, 0.55, 0.76], "shortest_distance_across_the_plane_ang": ["Sb–In 2.74", "Sb–In 2.70", "Sb–In 2.69", "Sb–In 2.70", "Sb–In 2.70", "Sb–In 2.69", "Sb–In 2.70", "Sb–In 2.71", "Sb–In 2.75", "Sb–In 2.84"]}, "at_the_highest_point_r2SCAN": {"on_the_coarser_mesh_mJ_per_m2": 907, "nearest_inequivalent_atoms": [{"element": "Sb", "height_ang": -4.44, "neighbours_ang": "4 In at 2.837", "bader_charge_e": -0.52}, {"element": "In", "height_ang": -3.5, "neighbours_ang": "1 Sb at 2.809, 3 Sb at 2.836", "bader_charge_e": 0.56}, {"element": "Sb", "height_ang": -0.69, "neighbours_ang": "2 In at 2.696, 1 In at 2.809", "bader_charge_e": -0.58}, {"element": "In", "height_ang": 0.69, "neighbours_ang": "2 Sb at 2.696, 1 Sb at 2.807", "bader_charge_e": 0.53}, {"element": "Sb", "height_ang": 3.49, "neighbours_ang": "1 In at 2.807, 3 In at 2.834", "bader_charge_e": -0.52}, {"element": "In", "height_ang": 4.43, "neighbours_ang": "4 Sb at 2.834", "bader_charge_e": 0.54}], "cell_ang": [[4.635, 0.0, 0.0], [2.318, 4.014, 0.0], [1.159, 0.669, 23.053]], "atoms_ang": ["In 2.318 1.338 0.396", "Sb 2.318 1.338 3.234", "In 4.635 2.676 4.183", "Sb 4.635 2.676 7.022", "In 6.953 4.014 7.962", "Sb 6.953 4.014 10.771", "In 3.476 2.007 12.147", "Sb 3.476 2.007 14.953", "In 5.794 3.345 15.885", "Sb 5.794 3.345 18.720", "In 1.159 0.669 19.669", "Sb 1.159 0.669 22.503"]}}, "energy_at_the_straight_path's_end_mJ_per_m2": {"r2SCAN": 35.1, "HSE06": 33.1, "PBEsol": 34.8, "LDA": 37.5}, "perfect_crystal_r2SCAN": {"space_group": "F-43m (216)", "unstrained_cell_to_which_the_indices_refer": {"a_ang": 6.555, "b_ang": 6.555, "c_ang": 6.555, "alpha": 90.0, "beta": 90.0, "gamma": 90.0}, "bulk_modulus_at_fixed_shape_and_sites_GPa": 43, "unstrained_gap_eV": 0.03, "atoms": [{"element": "In", "neighbours_ang": "4 Sb at 2.839", "bader_charge_e": 0.54}, {"element": "Sb", "neighbours_ang": "4 In at 2.839", "bader_charge_e": -0.54}]}, "notes_on_the_results": {"doubts": ["In HSE06 the DFT code warned of gap_may_close. That is a numerical caution on a cell with little or no gap, and not a finding."]}, "run_times": ["r²SCAN relaxation of the perfect crystal, in the DFT code (2 atoms): 9 s on 8 vCPUs (AMD EPYC).", "a search of paths of slip on the learned potential PET-MAD (6 atoms): 18 s on 16 vCPUs (AMD EPYC).", "r²SCAN single points of the perfect crystal, in the DFT code (12 atoms): 33 s on 8 vCPUs (AMD EPYC).", "r²SCAN relaxations and single points along a slip, in the DFT code, 2 runs (12 atoms): 44 to 344 s each on 16 vCPUs (AMD EPYC, Intel Xeon).", "HSE06 single points on r²SCAN's structures, in the DFT code (12 atoms): 129 s on 16 vCPUs (AMD EPYC).", "PBEsol search for the perfect crystal's volume, in the DFT code (2 atoms): 16 s on 8 vCPUs (Intel Xeon).", "PBEsol single points on r²SCAN's structures, in the DFT code (12 atoms): 76 s on 16 vCPUs (Intel Xeon).", "LDA search for the perfect crystal's volume, in the DFT code (2 atoms): 14 s on 8 vCPUs (Intel Xeon).", "LDA single points on r²SCAN's structures, in the DFT code (12 atoms): 102 s on 16 vCPUs (Intel Xeon)."]}